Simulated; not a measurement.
{"series": "Paramagnetic pairs with N on a site of O in crystalline InGaZnO₄, with Ga and Zn ordered in rows, at the charge 0", "what_changes": "its partner (a small v is a vacancy)", "about": "These values are gathered from the members' own records, and the series may have further members that aren't given here. A pair of members is compared in the methods that have both. The methods disagree on it if two put it in opposite orders, each by more than any stated margin, and it's otherwise too close to tell if one is within that margin. Signs are counted likewise. A percentage is null where the mean size is within the margin. Agreement between methods doesn't show that they're right.", "quantities": [{"quantity": "the principal hyperfine coupling of ⁶⁹Ga, for the shell and along the axis where it's largest in HSE06, in MHz", "methods_and_checks": ["These are calculated by DFT in VASP, in HSE06, a dielectric-dependent PBE0, r²SCAN and PBEsol, all at HSE06's static structure, with no spin–orbit coupling. Even in the hybrids, a small isotropic part can be off by tens of per cent or more for that reason, as each record's tests on radicals show. Each cell has one k-point. For the same spin density a coupling goes as 1/S. Against measured couplings, HSE06's median error in size was 7% for nuclei other than transition-metal guests' own, which passed our check, and 39% for those, which missed it: d³ and d⁵ ions were too small, and the d⁷ and d⁸ ions of Co, Ni and Cu too large."], "members": [{"member": "v_In, S = 1", "HSE06": -2.41, "DD-PBE0": -2.4, "r²SCAN": -2.66, "PBEsol": -0.52}, {"member": "v_O, S = 1/2", "note": "on site 1 of O's 4 kinds (2 Ga and 2 Zn at a mean 1.99 Å in the crystal) and site 3 of O's 4 kinds (2 Ga and 2 Zn at a mean 2.03 Å in the crystal); never the lowest charge", "HSE06": 1625.0, "DD-PBE0": 1626.0, "r²SCAN": 1604.0, "PBEsol": 1351.0}], "agreement": {"margin": 1.0, "all methods": {"on_each_member's_sign": {"agree": 1, "disagree": 0, "too_close_to_tell": 1}, "on_each_pair's_order": {"agree": 1, "disagree": 0}}, "DD-PBE0 against HSE06": {"on_each_member's_sign": {"agree": 2, "disagree": 0}, "on_each_pair's_order": {"agree": 1, "disagree": 0}, "mean_difference": 0.505, "mean_absolute_difference_as_percent_of_the_mean_size": 0.1, "mean_absolute_difference_in_changes_between_members_as_percent_of_their_mean_size": 0.1}, "r²SCAN against HSE06": {"on_each_member's_sign": {"agree": 2, "disagree": 0}, "on_each_pair's_order": {"agree": 1, "disagree": 0}, "mean_difference": -10.6, "mean_absolute_difference_as_percent_of_the_mean_size": 1.3, "mean_absolute_difference_in_changes_between_members_as_percent_of_their_mean_size": 1.3}, "PBEsol against HSE06": {"on_each_member's_sign": {"agree": 1, "disagree": 0, "too_close_to_tell": 1}, "on_each_pair's_order": {"agree": 1, "disagree": 0}, "mean_difference": -136.0, "mean_absolute_difference_as_percent_of_the_mean_size": 17.0, "mean_absolute_difference_in_changes_between_members_as_percent_of_their_mean_size": 17.0}}}, {"quantity": "the principal hyperfine coupling of ¹¹⁵In, for the shell and along the axis where it's largest in HSE06, in MHz", "methods_and_checks": ["These are calculated by DFT in VASP, in HSE06, a dielectric-dependent PBE0, r²SCAN and PBEsol, all at HSE06's static structure, with no spin–orbit coupling. Even in the hybrids, a small isotropic part can be off by tens of per cent or more for that reason, as each record's tests on radicals show. Each cell has one k-point. For the same spin density a coupling goes as 1/S. Against measured couplings, HSE06's median error in size was 7% for nuclei other than transition-metal guests' own, which passed our check, and 39% for those, which missed it: d³ and d⁵ ions were too small, and the d⁷ and d⁸ ions of Co, Ni and Cu too large."], "members": [{"member": "v_In, S = 1", "HSE06": 177.0, "DD-PBE0": 176.0, "r²SCAN": 199.0, "PBEsol": 247.0}, {"member": "v_O, S = 1/2", "note": "on site 1 of O's 4 kinds (2 Ga and 2 Zn at a mean 1.99 Å in the crystal) and site 3 of O's 4 kinds (2 Ga and 2 Zn at a mean 2.03 Å in the crystal); never the lowest charge. In PBEsol this coupling differs between the one k-point and a mesh by 10% of the larger.", "HSE06": 83.5, "DD-PBE0": 82.0, "r²SCAN": 97.4, "PBEsol": 129.0}], "agreement": {"margin": 1.0, "all methods": {"on_each_member's_sign": {"agree": 2, "disagree": 0}, "on_each_pair's_order": {"agree": 1, "disagree": 0}}, "DD-PBE0 against HSE06": {"on_each_member's_sign": {"agree": 2, "disagree": 0}, "on_each_pair's_order": {"agree": 1, "disagree": 0}, "mean_difference": -1.25, "mean_absolute_difference_as_percent_of_the_mean_size": 1.0, "mean_absolute_difference_in_changes_between_members_as_percent_of_their_mean_size": 0.5}, "r²SCAN against HSE06": {"on_each_member's_sign": {"agree": 2, "disagree": 0}, "on_each_pair's_order": {"agree": 1, "disagree": 0}, "mean_difference": 18.0, "mean_absolute_difference_as_percent_of_the_mean_size": 13.8, "mean_absolute_difference_in_changes_between_members_as_percent_of_their_mean_size": 8.7}, "PBEsol against HSE06": {"on_each_member's_sign": {"agree": 2, "disagree": 0}, "on_each_pair's_order": {"agree": 1, "disagree": 0}, "mean_difference": 57.8, "mean_absolute_difference_as_percent_of_the_mean_size": 44.3, "mean_absolute_difference_in_changes_between_members_as_percent_of_their_mean_size": 26.2}}}, {"quantity": "the principal hyperfine coupling of ¹⁷O, for the shell and along the axis where it's largest in HSE06, in MHz", "methods_and_checks": ["These are calculated by DFT in VASP, in HSE06, a dielectric-dependent PBE0, r²SCAN and PBEsol, all at HSE06's static structure, with no spin–orbit coupling. Even in the hybrids, a small isotropic part can be off by tens of per cent or more for that reason, as each record's tests on radicals show. Each cell has one k-point. For the same spin density a coupling goes as 1/S. Against measured couplings, HSE06's median error in size was 7% for nuclei other than transition-metal guests' own, which passed our check, and 39% for those, which missed it: d³ and d⁵ ions were too small, and the d⁷ and d⁸ ions of Co, Ni and Cu too large."], "members": [{"member": "v_In, S = 1", "HSE06": -81.8, "DD-PBE0": -81.1, "PBEsol": -55.3}, {"member": "v_O, S = 1/2", "note": "on site 1 of O's 4 kinds (2 Ga and 2 Zn at a mean 1.99 Å in the crystal) and site 3 of O's 4 kinds (2 Ga and 2 Zn at a mean 2.03 Å in the crystal); never the lowest charge", "HSE06": -93.0, "DD-PBE0": -93.3, "r²SCAN": -91.4, "PBEsol": -80.9}]}, {"quantity": "the principal hyperfine coupling of ⁶⁷Zn, for the shell and along the axis where it's largest in HSE06, in MHz", "methods_and_checks": ["These are calculated by DFT in VASP, in HSE06, a dielectric-dependent PBE0, r²SCAN and PBEsol, all at HSE06's static structure, with no spin–orbit coupling. Even in the hybrids, a small isotropic part can be off by tens of per cent or more for that reason, as each record's tests on radicals show. Each cell has one k-point. For the same spin density a coupling goes as 1/S. Against measured couplings, HSE06's median error in size was 7% for nuclei other than transition-metal guests' own, which passed our check, and 39% for those, which missed it: d³ and d⁵ ions were too small, and the d⁷ and d⁸ ions of Co, Ni and Cu too large."], "members": [{"member": "v_In, S = 1", "HSE06": 29.7, "DD-PBE0": 29.8, "r²SCAN": 32.1, "PBEsol": 35.5}, {"member": "v_O, S = 1/2", "note": "on site 1 of O's 4 kinds (2 Ga and 2 Zn at a mean 1.99 Å in the crystal) and site 3 of O's 4 kinds (2 Ga and 2 Zn at a mean 2.03 Å in the crystal); never the lowest charge", "HSE06": 96.5, "DD-PBE0": 96.5, "r²SCAN": 98.0, "PBEsol": 94.8}], "agreement": {"margin": 1.0, "all methods": {"on_each_member's_sign": {"agree": 2, "disagree": 0}, "on_each_pair's_order": {"agree": 1, "disagree": 0}}, "DD-PBE0 against HSE06": {"on_each_member's_sign": {"agree": 2, "disagree": 0}, "on_each_pair's_order": {"agree": 1, "disagree": 0}, "mean_difference": 0.05, "mean_absolute_difference_as_percent_of_the_mean_size": 0.1, "mean_absolute_difference_in_changes_between_members_as_percent_of_their_mean_size": 0.1}, "r²SCAN against HSE06": {"on_each_member's_sign": {"agree": 2, "disagree": 0}, "on_each_pair's_order": {"agree": 1, "disagree": 0}, "mean_difference": 1.95, "mean_absolute_difference_as_percent_of_the_mean_size": 3.1, "mean_absolute_difference_in_changes_between_members_as_percent_of_their_mean_size": 1.3}, "PBEsol against HSE06": {"on_each_member's_sign": {"agree": 2, "disagree": 0}, "on_each_pair's_order": {"agree": 1, "disagree": 0}, "mean_difference": 2.05, "mean_absolute_difference_as_percent_of_the_mean_size": 5.9, "mean_absolute_difference_in_changes_between_members_as_percent_of_their_mean_size": 11.2}}}]}